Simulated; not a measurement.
{"series": "Adsorption of Mo(CO)6 on H-ended Si, beyond DFT", "what_changes": "the face", "about": "These values are gathered from the members' own records, and the series may have further members that aren't given here. A pair of members is compared in the methods that have both. The methods disagree on it if two put it in opposite orders, each by more than any stated margin, and it's otherwise too close to tell if one is within that margin. Signs are counted likewise. A percentage is null where the mean size is within the margin. Agreement between methods doesn't show that they're right.", "quantities": [{"quantity": "adsorption energy, in eV", "methods_and_checks": ["Plane-wave PAW DFT, with one adsorbate in a periodic slab's cell. A learned potential proposed the poses, r²SCAN+rVV10 relaxed the best, and the other functionals took its lowest structure, which they relaxed again on metals and left as it was elsewhere, so another form may be lower in them. Each value is for the lowest structure found in which the adsorbate stays whole, counted from the clean slab and the free adsorbate, and is negative for binding. A member that reacted in every start, or in effect in its lowest structure, is missing. Reactions weren't searched for and no barrier was calculated, so a member with no remark on a lower product may be only metastable too. Members can also differ in their cell, as each one's coverage shows, and unlike surfaces in their slab's thickness and in how fully they're ended. The methods beyond DFT are single points on r²SCAN+rVV10's structures. The RPA takes the whole slab and PBEsol's orbitals, and rSE adds renormalised single excitations. A CCSD(T)-corrected value is RPA+rSE's on the slab, or failing that r²SCAN+rVV10's, plus CCSD(T)'s difference from it on a capped cluster."], "members": [{"member": "Si(100)-(2×1), with one H on each dimer atom", "note": "0.8 per nm²; no bond to the surface; in r²SCAN+rVV10 its class is unchecked against measurements; in CCSD(T) its class is unchecked against measurements", "CCSD(T)-corrected": -0.44, "RPA+rSE": -0.43, "RPA": -0.35, "r²SCAN+rVV10": -0.41, "rev-vdW-DF2": -0.37, "RPBE-D3": -0.39, "HSE06-D3": -0.55, "ωB97M-V": -0.51}, {"member": "Si(111), with one H on each top Si atom", "note": "0.9 per nm²; no bond to the surface; in r²SCAN+rVV10 its class is unchecked against measurements; in CCSD(T) its class is unchecked against measurements", "CCSD(T)-corrected": -0.3, "RPA+rSE": -0.29, "RPA": -0.25, "r²SCAN+rVV10": -0.28, "rev-vdW-DF2": -0.28, "RPBE-D3": -0.32, "HSE06-D3": -0.42, "ωB97M-V": -0.35}], "agreement": {"margin": 0.05, "all methods": {"on_each_member's_sign": {"agree": 2, "disagree": 0}, "on_each_pair's_order": {"agree": 1, "disagree": 0}}, "RPA+rSE against CCSD(T)-corrected": {"on_each_member's_sign": {"agree": 2, "disagree": 0}, "on_each_pair's_order": {"agree": 1, "disagree": 0}, "mean_difference": 0.01, "mean_absolute_difference_as_percent_of_the_mean_size": 2.7, "mean_absolute_difference_in_changes_between_members_as_percent_of_their_mean_size": 0.0}, "RPA against CCSD(T)-corrected": {"on_each_member's_sign": {"agree": 2, "disagree": 0}, "on_each_pair's_order": {"agree": 1, "disagree": 0}, "mean_difference": 0.07, "mean_absolute_difference_as_percent_of_the_mean_size": 18.9, "mean_absolute_difference_in_changes_between_members_as_percent_of_their_mean_size": 28.6}, "r²SCAN+rVV10 against CCSD(T)-corrected": {"on_each_member's_sign": {"agree": 2, "disagree": 0}, "on_each_pair's_order": {"agree": 1, "disagree": 0}, "mean_difference": 0.025, "mean_absolute_difference_as_percent_of_the_mean_size": 6.8, "mean_absolute_difference_in_changes_between_members_as_percent_of_their_mean_size": 7.1}, "rev-vdW-DF2 against CCSD(T)-corrected": {"on_each_member's_sign": {"agree": 2, "disagree": 0}, "on_each_pair's_order": {"agree": 1, "disagree": 0}, "mean_difference": 0.045, "mean_absolute_difference_as_percent_of_the_mean_size": 12.2, "mean_absolute_difference_in_changes_between_members_as_percent_of_their_mean_size": 35.7}, "RPBE-D3 against CCSD(T)-corrected": {"on_each_member's_sign": {"agree": 2, "disagree": 0}, "on_each_pair's_order": {"agree": 1, "disagree": 0}, "mean_difference": 0.015, "mean_absolute_difference_as_percent_of_the_mean_size": 9.5, "mean_absolute_difference_in_changes_between_members_as_percent_of_their_mean_size": 50.0}, "HSE06-D3 against CCSD(T)-corrected": {"on_each_member's_sign": {"agree": 2, "disagree": 0}, "on_each_pair's_order": {"agree": 1, "disagree": 0}, "mean_difference": -0.115, "mean_absolute_difference_as_percent_of_the_mean_size": 31.1, "mean_absolute_difference_in_changes_between_members_as_percent_of_their_mean_size": 7.1}, "ωB97M-V against CCSD(T)-corrected": {"on_each_member's_sign": {"agree": 2, "disagree": 0}, "on_each_pair's_order": {"agree": 1, "disagree": 0}, "mean_difference": -0.06, "mean_absolute_difference_as_percent_of_the_mean_size": 16.2, "mean_absolute_difference_in_changes_between_members_as_percent_of_their_mean_size": 14.3}}}]}